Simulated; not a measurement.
{"material": "amorphous Al₄₅Ta₃₇Si₁₈ oxide", "family": "silicate, aluminate and oxynitride glasses", "design": {"Al": 45, "Mg": 0, "Sr": 0, "La": 0, "Y": 0, "Sc": 0, "Ta": 37, "Ti": 0, "nitrogen": 0}, "nominal_atomic_percent": {"Al": 15.2, "Ta": 12.5, "Si": 6.08, "O": 66.22}, "method": "One small cell of this glass, which a learned potential quenched from the melt. r²SCAN in the DFT code relaxed the atoms without spin, in a cell whose volume the potential had set, and HSE06 was run on the result. A gap lies between a cell's highest filled and lowest empty levels at Γ, so tail and defect states count. The formation energy is from the elements' crystals and O₂ and N₂ molecules, with no correction. The quench is many orders of magnitude faster than any real melt's, and the glass has no hydrogen or pores, so a deposited film may be denser or lighter. This composition may crystallise or unmix when it is really melted.", "check_against_measurements": "None of these values has been checked against measurements.", "atoms_in_the_cell": {"Al": 12, "O": 53, "Si": 5, "Ta": 10}, "shows_crystalline_order": false, "formation_energy_ev_per_atom": -3.02, "r2scan_gap_ev": 3.74, "hse06_gap_ev": 4.886, "relaxation": {"converged": true, "steps": 18, "energy_change_ev": -0.2, "largest_force_left_ev_per_angstrom": 0.062}, "structure_from_the_learned_potential": {"cubic_cell_side_angstrom": 10.424, "positions_angstrom": {"Al": [[5.417, 3.787, 6.783], [1.544, 4.397, 8.088], [8.768, 0.87, 8.85], [5.275, 8.266, 10.156], [5.397, 1.756, 0.244], [4.395, 4.208, 9.899], [7.808, 3.557, 10.392], [7.951, 9.282, 0.975], [1.57, 0.849, 3.022], [8.253, 6.29, 1.474], [9.495, 2.09, 4.427], [8.247, 8.9, 6.801]], "O": [[8.544, 7.648, 0.349], [8.117, 2.914, 1.545], [8.541, 2.727, 8.953], [5.564, 9.201, 8.779], [4.018, 0.376, 0.777], [4.064, 5.647, 3.915], [9.222, 7.954, 7.954], [5.179, 0.27, 6.686], [8.384, 0.113, 10.336], [5.964, 6.76, 9.605], [7.824, 5.562, 8.043], [1.898, 6.729, 1.885], [8.924, 9.326, 5.274], [5.895, 1.326, 9.063], [6.864, 7.804, 6.73], [7.847, 1.913, 3.919], [4.141, 7.101, 7.381], [4.192, 8.026, 2.685], [4.082, 5.282, 0.937], [4.746, 0.128, 4.094], [9.365, 6.024, 2.78], [8.555, 5.17, 0.126], [3.73, 2.595, 10.375], [0.015, 3.428, 3.727], [10.309, 0.581, 8.114], [2.523, 1.573, 4.255], [2.143, 0.613, 9.414], [1.698, 1.603, 1.461], [2.51, 9.765, 2.71], [2.616, 4.919, 9.435], [3.547, 7.941, 10.303], [0.448, 8.534, 3.659], [10.254, 4.926, 8.246], [9.243, 5.151, 5.688], [5.941, 3.566, 3.021], [2.304, 0.526, 6.803], [2.28, 5.119, 6.676], [5.08, 4.53, 8.325], [1.495, 6.144, 4.372], [3.046, 7.955, 5.117], [5.346, 5.415, 6.048], [7.654, 10.414, 7.647], [1.491, 2.708, 8.027], [6.662, 6.241, 2.199], [4.279, 2.736, 6.047], [8.563, 9.323, 2.605], [7.068, 3.343, 6.669], [6.014, 3.509, 0.139], [9.581, 2.494, 6.141], [6.067, 1.252, 1.863], [10.336, 0.616, 3.749], [0.683, 6.828, 9.784], [6.091, 9.047, 1.144]], "Si": [[6.015, 0.101, 8.041], [9.565, 9.511, 3.83], [1.383, 1.117, 8.041], [7.053, 2.369, 2.615], [2.73, 1.321, 0.284]], "Ta": [[5.956, 6.52, 7.729], [4.633, 9.819, 2.397], [8.769, 3.834, 7.157], [9.291, 6.539, 9.129], [2.406, 6.533, 0.101], [2.216, 7.892, 3.402], [3.493, 6.206, 5.796], [3.726, 1.037, 5.62], [10.297, 5.221, 4.15], [5.176, 5.203, 2.509]]}}, "structure_relaxed_by_dft": {"cubic_cell_side_angstrom": 10.424, "positions_angstrom": {"Al": [[5.402, 3.876, 6.754], [1.549, 4.425, 8.12], [8.764, 0.848, 8.818], [5.286, 8.184, 10.195], [5.38, 1.725, 0.231], [4.44, 4.22, 9.89], [7.828, 3.533, 10.383], [7.972, 9.29, 0.952], [1.588, 0.908, 3.041], [8.253, 6.267, 1.487], [9.47, 2.112, 4.428], [8.28, 8.864, 6.763]], "O": [[8.514, 7.628, 0.349], [8.127, 2.872, 1.535], [8.517, 2.716, 8.901], [5.655, 8.913, 8.668], [3.984, 0.399, 0.8], [4.035, 5.675, 3.912], [9.225, 7.957, 7.982], [5.132, 0.163, 6.706], [8.406, 0.114, 10.316], [5.914, 6.648, 9.653], [7.829, 5.608, 8.045], [1.911, 6.658, 1.928], [8.991, 9.31, 5.257], [5.846, 1.076, 9.128], [6.906, 7.77, 6.665], [7.82, 1.913, 3.925], [4.049, 7.134, 7.357], [4.184, 8.054, 2.652], [4.123, 5.255, 0.966], [4.763, 0.129, 4.086], [9.359, 6.038, 2.812], [8.553, 5.149, 0.143], [3.733, 2.598, 10.341], [0.02, 3.452, 3.758], [10.302, 0.568, 8.067], [2.544, 1.578, 4.296], [2.088, 0.634, 9.453], [1.695, 1.665, 1.486], [2.543, 9.812, 2.741], [2.63, 4.938, 9.464], [3.53, 7.922, 10.307], [0.488, 8.561, 3.598], [10.264, 4.981, 8.25], [9.312, 5.172, 5.689], [5.919, 3.557, 2.979], [2.329, 0.597, 6.843], [2.322, 5.084, 6.695], [5.063, 4.592, 8.296], [1.538, 6.176, 4.447], [3.045, 8.02, 5.1], [5.312, 5.508, 6.028], [7.644, 10.351, 7.627], [1.44, 2.738, 8.088], [6.653, 6.236, 2.219], [4.305, 2.736, 6.074], [8.578, 9.355, 2.588], [7.062, 3.449, 6.597], [6.038, 3.437, 0.056], [9.536, 2.536, 6.142], [6.062, 1.232, 1.862], [10.339, 0.646, 3.744], [0.701, 6.872, 9.821], [6.103, 9.056, 1.109]], "Si": [[6.008, 10.357, 8.025], [9.601, 9.523, 3.8], [1.369, 1.139, 8.065], [7.049, 2.348, 2.598], [2.707, 1.36, 0.298]], "Ta": [[5.878, 6.651, 7.743], [4.637, 9.859, 2.4], [8.746, 3.873, 7.165], [9.264, 6.523, 9.121], [2.378, 6.527, 0.131], [2.265, 7.913, 3.385], [3.438, 6.233, 5.783], [3.743, 1.048, 5.656], [10.328, 5.246, 4.159], [5.177, 5.207, 2.546]]}}, "run_times": ["a learned potential's quench at 7 K/ps in LAMMPS, 4 melts to a run, 4 runs (397 to 402 atoms): 3,960 to 4,560 s each on 4 vCPUs (AMD EPYC).", "a learned potential's quench of 6 small cells in LAMMPS (80 atoms): 295 s on 4 vCPUs (AMD EPYC).", "r²SCAN relaxation, 6 runs (80 atoms): 47 to 100 s each on 16 vCPUs (Intel Xeon).", "r²SCAN single point, 6 runs (80 atoms): 7 to 29 s each on 16 vCPUs (Intel Xeon).", "HSE06 single point, 6 runs (80 atoms): 16 to 50 s each on 16 vCPUs (Intel Xeon)."]}